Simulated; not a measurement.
{"material": "P6/mmm FeSn(0001) on Fm-3m RaF₂(111)", "family": "metals on semiconductors and insulators", "design": {"substrate": "RaF2", "film": "FeSn", "fit": 1}, "method": "Our DFT code. r²SCAN+rVV10 with PAW at 480 eV and a dipole correction, on two stoichiometric slabs that meet at one interface, in vacuum. A metal's slab is about 12 Å thick, and another's about 18 to 22 Å, or less in the densest crystals. The learned potential PET-MAD, with D3, thins the strained film, relaxes each slab's far face, and searches the placings of a few stored endings. It moves a magnetic metal, and some other magnets, only as a whole, and those thin as a usual metal does. For up to three pairs of endings, DFT then relaxes up to 6 Å on each side of the interface, with the rest of the film rigid, and the same atoms of each slab alone. The values are those of the pair with the highest work of separation less the cost of its two cuts, which is the potential's less what the bare slabs gain in DFT. Band edges are the unstrained bulk crystals' in HSE06, plus spin–orbit shifts from r²SCAN in VASP where an element is as heavy as Cu (in a magnet, only with Se, Br, Te or I). They are lined up by the atoms' potentials in each slab's middle, and followed to the interface along any field there. Where a metal's carriers enter r²SCAN's own bands, they are read just behind the relaxed atoms. The crystals were relaxed once beforehand in VASP's r²SCAN+rVV10, and PET-MAD ranked their faces.", "check_against_measurements": {"summary": "The barriers were compared with published measurements on 249 pairs, whatever face was measured and with a pair's two barriers related by its measured gap, and were 0.45 eV off for electrons and 0.53 for holes (root mean square), with the largest misses on wide gaps. Their differences between two substrates under one metal beat predicting none, though for electrons only narrowly without the gaps of over 5 eV, but those between two metals on one substrate didn't: they were 0.44 eV off against 0.38, though 70% of those measured at 0.2 eV or more had the right sign. The works were compared with those of 62 pairs, mostly from liquid drops on ceramics or glass and then raised by 28% (the median by which the solid metals' calculated surface energies exceed their liquids' measured surface tensions), and were 0.76 J/m² too high on average, most of all on nitrides, SiC and diamond, and their differences were worse than predicting none (1.04 against 0.54 J/m²). The dipole is unchecked. Where two metals' barriers were calculated to differ by 0.65 eV or more, the measured difference was typically a third of that, so a ranking of metals is the calculation's, and may not hold in real contacts. The 25 electron barriers that were calculated at 0.6 eV or less, with 1.5 eV or more for holes, were 0.5 eV too low on average. About a fifth of the library was added after this comparison: most of its magnets, ordered alloys and semimetals, every crystal of over 24 atoms, and those with Pr, Nd or a noble gas. Eleven electron barriers with those metals, seven of them Cr's, were then 0.77 eV off, or 0.43 without Cr on BN, which was 2.2 eV too low. Three more were stopped unfinished.", "properties": {"electron barrier": {"bar": "missed, with an error in a change of substrate of 0.63 eV, against a bar of 0.40 and 1.31 for predicting no change", "least_change_taken_as_resolved": "0.65 eV"}, "hole barrier": {"bar": "missed, with an error in a change of substrate of 0.80 eV, against a bar of 0.40 and 1.71 for predicting no change", "least_change_taken_as_resolved": "0.8 eV"}}, "failed": {"a barrier's change between two metals on one substrate": "an error of 0.44 eV, against a bar of 0.40 and 0.38 for predicting no change", "work of separation": "an error in a change of 1.04 J/m², against a bar of 0.45 and 0.54 for predicting no change"}}, "known_limit": "Against measurements of liquid metals on crystals with a gap, this method's works of separation did worse than predicting no change. They are those of ideal, clean faces, and can be many times the measured ones, above all on diamond, SiC and nitrides.", "no_result": "The electrons did not reach self-consistency.", "run_times": ["structure search with the learned potential PET-MAD and D3 (114 atoms): 179 s on 16 vCPUs (AMD EPYC).", "r²SCAN+rVV10 potentials and edges of a bulk crystal in our DFT code (3 atoms): 5 s on 16 vCPUs (AMD EPYC).", "HSE06 band edges of a bulk crystal in our DFT code (3 atoms): 33 s on 16 vCPUs (AMD EPYC).", "r²SCAN+rVV10 relaxation of a slab in our DFT code, 3 runs (54 atoms): 87 to 297 s each on 16 vCPUs (AMD EPYC, Intel Xeon).", "r²SCAN+rVV10 relaxation of a slab in our DFT code (60 atoms): 276 s on 16 vCPUs (Intel Xeon).", "r²SCAN+rVV10 single point of a slab in our DFT code, 3 runs (54 atoms): 181 to 312 s each on 16 vCPUs (AMD EPYC, Intel Xeon).", "r²SCAN+rVV10 single point of a slab in our DFT code (60 atoms): 275 s on 16 vCPUs (Intel Xeon)."]}